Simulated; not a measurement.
{"series": "Ordered monolayers: R = octyl; bare tetragonal W₂N(001), of the β-Mo₂N type, with an N-rich top layer; 3.64 molecules per nm²", "what_changes": "the head", "about": "These values are gathered from the members' own records, and the series may have further members that aren't given here. A pair of members is compared in the methods that have both. The methods disagree on it if two put it in opposite orders, each by more than any stated margin, and it's otherwise too close to tell if one is within that margin. Signs are counted likewise. A percentage is null where the mean size is within the margin. Agreement between methods doesn't show that they're right.", "quantities": [{"quantity": "the energy of the equation, per molecule, in eV", "methods_and_checks": ["Plane-wave PAW DFT in VASP 6.6.1, at 0 K with no vibrations. rev-vdW-DF2 relaxed the structures, and r²SCAN+rVV10, optB88-vdW and BEEF-vdW are single points on those. These calculations missed our marks against measured monolayers, as their changes of work function are off by 69 to 87%, mostly too negative, and their energies are unchecked. A second, harder search of 55 random layers found a packing over 0.1 eV lower for 3 of them, by up to 0.3 eV (16%). It moved their changes of work function, which depend strongly on the packing, by about 0.14 eV (12%) on average, and by up to 1.6 eV."], "members": [{"member": "R–COOH → RCOO* + ½ H₂", "rev-vdW-DF2": -3.06, "r²SCAN+rVV10": -3.31, "optB88-vdW": -3.37, "BEEF-vdW": -2.74}, {"member": "R–NH₂ → RNH₂*", "rev-vdW-DF2": -1.86, "r²SCAN+rVV10": -2.04, "optB88-vdW": -2.1, "BEEF-vdW": -1.29}, {"member": "R–PO(OH)₂ → RPO₃H* + ½ H₂", "rev-vdW-DF2": -3.79, "r²SCAN+rVV10": -4.14, "optB88-vdW": -4.14, "BEEF-vdW": -3.23}, {"member": "R–SH → RS* + ½ H₂", "rev-vdW-DF2": -2.43, "r²SCAN+rVV10": -2.57, "optB88-vdW": -2.67, "BEEF-vdW": -1.94}], "agreement": {"margin": 0.1, "all methods": {"on_each_member's_sign": {"agree": 4, "disagree": 0}, "on_each_pair's_order": {"agree": 6, "disagree": 0}}, "r²SCAN+rVV10 against rev-vdW-DF2": {"on_each_member's_sign": {"agree": 4, "disagree": 0}, "on_each_pair's_order": {"agree": 6, "disagree": 0}, "mean_difference": -0.23, "mean_absolute_difference_as_percent_of_the_mean_size": 8.3, "mean_absolute_difference_in_changes_between_members_as_percent_of_their_mean_size": 10.9}, "optB88-vdW against rev-vdW-DF2": {"on_each_member's_sign": {"agree": 4, "disagree": 0}, "on_each_pair's_order": {"agree": 6, "disagree": 0}, "mean_difference": -0.285, "mean_absolute_difference_as_percent_of_the_mean_size": 10.2, "mean_absolute_difference_in_changes_between_members_as_percent_of_their_mean_size": 6.2}, "BEEF-vdW against rev-vdW-DF2": {"on_each_member's_sign": {"agree": 4, "disagree": 0}, "on_each_pair's_order": {"agree": 6, "disagree": 0}, "mean_difference": 0.485, "mean_absolute_difference_as_percent_of_the_mean_size": 17.4, "mean_absolute_difference_in_changes_between_members_as_percent_of_their_mean_size": 12.8}}}, {"quantity": "the change of work function, in eV", "methods_and_checks": ["Plane-wave PAW DFT in VASP 6.6.1, at 0 K with no vibrations. rev-vdW-DF2 relaxed the structures, and r²SCAN+rVV10, optB88-vdW and BEEF-vdW are single points on those. These calculations missed our marks against measured monolayers, as their changes of work function are off by 69 to 87%, mostly too negative, and their energies are unchecked. A second, harder search of 55 random layers found a packing over 0.1 eV lower for 3 of them, by up to 0.3 eV (16%). It moved their changes of work function, which depend strongly on the packing, by about 0.14 eV (12%) on average, and by up to 1.6 eV."], "members": [{"member": "R–COOH → RCOO* + ½ H₂", "rev-vdW-DF2": -0.81, "r²SCAN+rVV10": -0.67, "optB88-vdW": -0.77, "BEEF-vdW": -0.68}, {"member": "R–NH₂ → RNH₂*", "rev-vdW-DF2": -2.06, "r²SCAN+rVV10": -1.99, "optB88-vdW": -2.06, "BEEF-vdW": -2.06}, {"member": "R–PO(OH)₂ → RPO₃H* + ½ H₂", "rev-vdW-DF2": -0.8, "r²SCAN+rVV10": -0.63, "optB88-vdW": -0.76, "BEEF-vdW": -0.69}, {"member": "R–SH → RS* + ½ H₂", "rev-vdW-DF2": -0.22, "r²SCAN+rVV10": -0.03, "optB88-vdW": -0.17, "BEEF-vdW": -0.11}], "agreement": {"margin": 0.3, "all methods": {"on_each_member's_sign": {"agree": 3, "disagree": 0, "too_close_to_tell": 1}, "on_each_pair's_order": {"agree": 5, "disagree": 0, "too_close_to_tell": 1}}, "r²SCAN+rVV10 against rev-vdW-DF2": {"on_each_member's_sign": {"agree": 3, "disagree": 0, "too_close_to_tell": 1}, "on_each_pair's_order": {"agree": 5, "disagree": 0, "too_close_to_tell": 1}, "mean_difference": 0.143, "mean_absolute_difference_as_percent_of_the_mean_size": 14.7, "mean_absolute_difference_in_changes_between_members_as_percent_of_their_mean_size": 7.1}, "optB88-vdW against rev-vdW-DF2": {"on_each_member's_sign": {"agree": 3, "disagree": 0, "too_close_to_tell": 1}, "on_each_pair's_order": {"agree": 5, "disagree": 0, "too_close_to_tell": 1}, "mean_difference": 0.0325, "mean_absolute_difference_as_percent_of_the_mean_size": 3.3, "mean_absolute_difference_in_changes_between_members_as_percent_of_their_mean_size": 2.7}, "BEEF-vdW against rev-vdW-DF2": {"on_each_member's_sign": {"agree": 3, "disagree": 0, "too_close_to_tell": 1}, "on_each_pair's_order": {"agree": 5, "disagree": 0, "too_close_to_tell": 1}, "mean_difference": 0.0875, "mean_absolute_difference_as_percent_of_the_mean_size": 9.0, "mean_absolute_difference_in_changes_between_members_as_percent_of_their_mean_size": 7.1}}}]}